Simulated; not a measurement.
{"material": "R-3m BaTiF₆(01-12) on R3m GeTe(11-20)", "family": "junctions of semiconductors and insulators", "design": {"substrate": "GeTe", "film": "BaTiF6", "fit": 1}, "method": "One abrupt interface between two stoichiometric slabs in vacuum, at 0 K, with the film strained to the substrate. Indices are on the axes of each space group's standard setting. Each crystal was relaxed beforehand in r²SCAN+rVV10 in VASP. The learned potential PET-MAD ranked its faces and endings, and with D3 chose the arrangement, and but for magnetic metals and some other magnets set the film's thinning and inner displacements and each slab's far face, which DFT holds as they are. r²SCAN+rVV10 in our DFT code (PAW, 480 eV, dipole correction) relaxed up to 6 Å on each side of the interface, and the same atoms of each slab alone, for up to three pairs of endings. The values are those of the pair with the highest work of separation less the cost of its two cuts, which is the potential's less what the bare slabs gain in DFT. Band edges are those of the unstrained bulk crystals in HSE06, plus any spin–orbit shift, lined up by the atoms' potentials in each slab's middle, and followed to the interface along any field there. The spin–orbit shifts of GeTe are HSE06's own, on that build. They're how far the whole zone's edges move, against the mean potential, when the coupling is turned on. The spin–orbit shifts of BaTiF₆ are from r²SCAN in VASP.", "check_against_measurements": {"summary": "The valence offsets were compared with published measurements on 103 pairs, whatever face was measured, and the conduction offsets on 40, many of them derived from measured gaps. They were 0.91 and 0.93 eV off (root mean square). Half of the valence offsets were within 0.38 eV, but 19 missed by over 1 eV, and the worst by 3.9 eV. Sorted afterwards, those with a face that is said to be made neutral by a partly filled plane, or with a warning of a field, did no better than predicting no change, and those with a gap of over 6 eV were about 1.2 eV off. The work and the dipole are unchecked. About a fifth of the library was added after this comparison: most of its magnets, ordered alloys and semimetals, every crystal of over 24 atoms, and those with Pr, Nd or a noble gas.", "properties": {"valence offset": {"bar": "missed, with a mean error in a change of 0.92 eV, against a bar of 0.35 and 1.76 for predicting no change", "least_change_taken_as_resolved": "0.95 eV"}, "conduction offset": {"bar": "missed, with a mean error in a change of 0.70 eV, against a bar of 0.35 and 1.42 for predicting no change", "least_change_taken_as_resolved": "0.95 eV"}}}, "known_limit": "Our DFT code often warns that a k-mesh, which is shifted off Γ, lacks the crystal's symmetry. For 107 bulk crystals with that warning, the HSE06 gaps were within 0.1 eV of VASP's. Its effect on the slabs is untested.", "warnings": ["Nothing tests how far the two crystals would react in time, or whether this interface could be grown. Other faces, endings or oxygen contents can give very different values."], "caution": "Some of these results are doubtful; see the notes after them.", "substrate": {"formula": "GeTe", "space_group": "R3m", "lattice_lengths_A": [4.177, 4.177, 10.751], "face": "(11-20)", "cells_in_the_ending": 1, "outer_planes_before_relaxing": "GeTe, GeTe at 2.1 Å", "on_the_relaxed_bare_face": "each element's outermost atom lies at a depth of 0.0 Å for Te and 0.2 Å for Ge", "hse06_gap_eV": 0.6, "r2scan_rvv10_gap_without_spin_orbit_coupling_eV": 0.55, "spin_orbit_coupling_included": true, "bare_ionisation_energy_eV": 4.68, "bare_electron_affinity_eV": 4.08}, "film": {"formula": "BaTiF6", "space_group": "R-3m", "lattice_lengths_A": [7.346, 7.346, 7.177], "face": "(01-12)", "cells_in_the_ending": 1, "outer_planes_before_relaxing": "F, F₂ at 1.1 Å, BaTi at 1.7 Å, F₂ at 2.3 Å", "on_the_relaxed_bare_face": "each element's outermost atom lies at a depth of 0.0 Å for F, 1.5 Å for Ti and 1.9 Å for Ba", "note": "The lattice lengths are the unstrained crystal's, and the bare levels the strained film's.", "hse06_gap_eV": 6.64, "r2scan_rvv10_gap_without_spin_orbit_coupling_eV": 4.98, "spin_orbit_coupling_included": true, "bare_ionisation_energy_eV": 10.32, "bare_electron_affinity_eV": 3.69}, "fit": "3 cells of BaTiF₆(01-12) on 4 of GeTe(11-20), with [20-2-1] along [1-10-1], in 103.7 Å² and 232 atoms; the film is strained by −0.9% and −2.4% in the plane and +1.4% along its normal", "values": {"valence_offset_eV": -5.65, "conduction_offset_eV": 0.39, "work_of_separation_J_per_m2": 0.24, "shortest_distance_across_A": 2.33, "interface_dipole_eV": -0.01, "alignment": "straddling (type I), with the lower conduction edge in GeTe and the higher valence edge in GeTe"}, "standard_errors": {}, "definitions": {"valence_offset_eV": "The film's valence edge less the substrate's.", "conduction_offset_eV": "The film's conduction edge less the substrate's.", "work_of_separation_J_per_m2": "The energy to part the interface into two relaxed slabs, with the film still strained.", "shortest_distance_across_A": "The shortest distance between an atom of the substrate and one of the film.", "interface_dipole_eV": "How far joining raises the film's levels against the substrate's, from where a common vacuum level puts them."}, "search": ["the learned potential PET-MAD, with D3's dispersion, relaxed 32 placings, and has a work of separation of 0.34 J/m² for this one", "GeTe ends, before relaxing and in one cell of its face, in GeTe, GeTe at 2.1 Å", "BaTiF₆ ends, before relaxing and in one cell of its face, in F, F₂ at 1.1 Å, BaTi at 1.7 Å, F₂ at 2.3 Å"], "other_endings": [], "bonding": "shortest distance across 2.33 Å (F–Ge, the film's atom first); contacts within 1.17 times their covalent radii and 0.7 Å of both atoms' shortest: Ba–Te 1.9 per nm² at 3.88–3.89 Å", "structure": {"cell_A": [[8.639, 0.0, 0.0], [0.562, 12.004, 0.0], [0.0, 0.0, 56.0]], "symbols": "Ge Te Ge Te Ge Te Ge Te Ge Te Ge Te Ge Te Ge Te Ge Te Ge Te Ge Te Ge Te Ge Te Ge Te Ge Te Ge Te Ge Te Ge Te Ge Te Ge Te Ge Te Ge Te Ge Te Ge Te Ge Te Ge Te Ge Te Ge Te Ge Te Ge Te Ge Te Ge Te Ge Te Ge Te Ge Te Ge Te Ge Te Ge Te Ge Te Ge Te Ge Te Ge Te Ge Te Ge Te F F F Ba Ti F F F F F F Ba Ti F F F F F F Ba Ti F F F F F F Ba Ti F F F F F F Ba Ti F F F F F F Ba Ti F F F F F F Ba Ti F F F F F F Ba Ti F F F F F F Ba Ti F F F F F F Ba Ti F F F F F F Ba Ti F F F F F F Ba Ti F F F F F F Ba Ti F F F F F F Ba Ti F F F F F F Ba Ti F F F F F F Ba Ti F F F F F F Ba Ti F F F F F F Ba Ti F F F", "substrate_atoms": 88, "positions_from_the_learned_potential_A": [[4.3, 6.07, 7.23], [4.1, 2.76, 6.96], [2.08, 2.94, 8.84], [2.08, 5.78, 9.04], [4.51, 6.08, 11.31], [4.14, 2.79, 11.23], [2.28, 2.99, 13.29], [2.13, 5.79, 13.29], [4.58, 5.99, 15.38], [4.15, 2.79, 15.38], [2.28, 2.99, 17.47], [2.13, 5.79, 17.47], [4.58, 5.99, 19.56], [4.15, 2.79, 19.56], [2.28, 2.99, 21.65], [2.13, 5.79, 21.65], [4.52, 6.06, 23.68], [4.14, 2.81, 23.7], [2.16, 2.97, 26.08], [2.12, 5.81, 25.98], [4.36, 6.09, 27.69], [4.29, 2.8, 27.85], [4.02, 0.07, 7.23], [4.39, 8.76, 6.96], [2.36, 8.94, 8.84], [2.36, 11.78, 9.04], [4.23, 0.08, 11.31], [4.42, 8.8, 11.23], [2.56, 8.99, 13.29], [2.41, 11.8, 13.29], [4.86, 11.99, 15.38], [4.43, 8.8, 15.38], [2.56, 8.99, 17.47], [2.41, 11.8, 17.47], [4.86, 11.99, 19.56], [4.43, 8.8, 19.56], [2.56, 8.99, 21.65], [2.41, 11.8, 21.65], [4.25, 0.07, 23.66], [4.43, 8.8, 23.67], [2.33, 8.97, 26.07], [2.35, 11.82, 25.96], [4.1, 0.09, 27.8], [4.36, 8.78, 27.95], [8.62, 6.07, 7.23], [8.42, 2.76, 6.96], [6.4, 2.94, 8.84], [6.4, 5.78, 9.04], [8.83, 6.08, 11.31], [8.46, 2.79, 11.23], [6.6, 2.99, 13.29], [6.45, 5.79, 13.29], [8.9, 5.99, 15.38], [8.47, 2.79, 15.38], [6.6, 2.99, 17.47], [6.45, 5.79, 17.47], [8.9, 5.99, 19.56], [8.47, 2.79, 19.56], [6.6, 2.99, 21.65], [6.45, 5.79, 21.65], [8.84, 6.08, 23.66], [8.53, 2.81, 23.65], [6.42, 2.99, 26.0], [6.34, 5.82, 25.81], [8.69, 6.19, 27.93], [8.38, 2.85, 27.95], [8.34, 0.07, 7.23], [8.71, 8.76, 6.96], [6.68, 8.94, 8.84], [6.68, 11.78, 9.04], [8.55, 0.08, 11.31], [8.74, 8.8, 11.23], [6.88, 8.99, 13.29], [6.73, 11.8, 13.29], [9.18, 11.99, 15.38], [8.75, 8.8, 15.38], [6.88, 8.99, 17.47], [6.73, 11.8, 17.47], [9.18, 11.99, 19.56], [8.75, 8.8, 19.56], [6.88, 8.99, 21.65], [6.73, 11.8, 21.65], [8.6, 0.1, 23.69], [8.74, 8.81, 23.7], [6.71, 8.94, 25.99], [6.72, 11.79, 25.96], [8.36, 0.15, 27.8], [8.72, 8.87, 27.83], [0.13, 0.73, 49.04], [5.97, 2.31, 48.0], [2.99, 11.93, 48.0], [5.54, 11.97, 47.13], [1.2, 12.0, 47.5], [4.26, 9.72, 46.72], [7.55, 0.29, 46.72], [6.85, 10.02, 45.84], [1.65, 11.34, 45.75], [4.18, 11.71, 44.74], [5.73, 1.13, 44.74], [8.34, 1.38, 44.25], [7.26, 9.42, 44.08], [7.65, 11.12, 43.49], [5.53, 9.7, 43.5], [1.59, 11.44, 42.68], [4.43, 0.78, 42.4], [6.98, 1.11, 41.58], [3.71, 10.58, 41.59], [6.31, 10.83, 40.95], [7.37, 2.83, 40.96], [5.07, 8.55, 40.33], [8.9, 11.09, 40.32], [4.37, 0.88, 39.51], [7.78, 2.23, 39.23], [4.94, 10.56, 38.41], [6.49, 0.02, 38.42], [0.45, 0.28, 37.78], [4.77, 0.28, 37.79], [8.42, 10.0, 37.16], [6.3, 8.54, 37.15], [7.71, 2.33, 36.34], [5.74, 11.68, 36.06], [7.67, 0.01, 35.26], [4.46, 9.31, 35.22], [7.05, 9.74, 34.6], [8.11, 1.7, 34.65], [3.31, 11.35, 33.99], [6.37, 2.12, 34.05], [5.93, 11.74, 32.99], [8.33, 1.02, 32.89], [5.75, 9.4, 31.84], [7.95, 10.64, 31.74], [7.03, 3.15, 31.64], [6.21, 11.14, 31.22], [6.29, 0.82, 30.7], [4.4, 11.41, 30.83], [6.48, 10.6, 29.49], [3.38, 8.73, 49.04], [0.59, 10.31, 48.0], [5.69, 7.93, 48.0], [8.23, 7.97, 47.13], [3.89, 8.0, 47.5], [6.95, 5.71, 46.72], [2.16, 8.3, 46.72], [0.9, 6.02, 45.84], [4.34, 7.34, 45.75], [6.88, 7.71, 44.74], [8.98, 9.14, 44.74], [2.96, 9.39, 44.25], [1.31, 5.41, 44.08], [1.7, 7.12, 43.49], [8.22, 5.7, 43.5], [4.28, 7.44, 42.68], [7.69, 8.78, 42.4], [1.59, 9.12, 41.58], [6.4, 6.58, 41.59], [0.36, 6.83, 40.95], [1.99, 10.83, 40.96], [7.77, 4.55, 40.33], [2.96, 7.09, 40.32], [7.62, 8.88, 39.51], [2.39, 10.23, 39.23], [7.63, 6.56, 38.41], [1.11, 8.02, 38.42], [3.7, 8.28, 37.78], [8.03, 8.28, 37.79], [2.47, 6.0, 37.16], [0.35, 4.54, 37.15], [2.33, 10.33, 36.34], [8.43, 7.68, 36.06], [2.24, 8.03, 35.21], [7.15, 5.37, 35.15], [1.12, 5.67, 34.65], [2.74, 9.71, 34.65], [5.94, 7.38, 33.9], [1.05, 10.14, 33.97], [8.47, 7.93, 33.0], [3.12, 9.07, 32.89], [8.25, 5.55, 32.09], [1.9, 6.6, 32.11], [1.87, 11.29, 31.61], [8.89, 7.17, 31.4], [1.12, 8.7, 30.81], [7.27, 7.35, 30.55], [0.93, 6.28, 29.74], [6.08, 4.73, 49.04], [3.28, 6.31, 48.0], [8.38, 3.93, 48.0], [2.28, 3.97, 47.13], [6.58, 3.99, 47.5], [1.0, 1.71, 46.72], [4.86, 4.3, 46.72], [3.59, 2.02, 45.84], [7.03, 3.34, 45.75], [0.93, 3.71, 44.74], [3.04, 5.13, 44.74], [5.65, 5.38, 44.25], [4.0, 1.41, 44.08], [4.39, 3.12, 43.49], [2.27, 1.7, 43.5], [6.97, 3.43, 42.68], [1.74, 4.78, 42.4], [4.29, 5.11, 41.58], [0.46, 2.57, 41.59], [3.05, 2.83, 40.95], [4.68, 6.83, 40.96], [1.82, 0.55, 40.33], [5.65, 3.09, 40.32], [1.68, 4.88, 39.51], [5.08, 6.23, 39.23], [1.68, 2.56, 38.41], [3.8, 4.02, 38.42], [6.4, 4.28, 37.78], [2.08, 4.28, 37.79], [5.16, 1.99, 37.16], [3.05, 0.54, 37.15], [5.02, 6.33, 36.34], [2.48, 3.68, 36.06], [4.98, 4.05, 35.21], [1.19, 1.34, 35.21], [3.82, 1.71, 34.66], [5.41, 5.74, 34.64], [8.6, 3.36, 33.94], [3.71, 6.19, 34.05], [2.63, 3.9, 33.13], [5.64, 5.07, 32.85], [2.25, 1.52, 32.52], [4.48, 2.55, 31.86], [4.42, 7.15, 31.57], [2.7, 3.06, 31.45], [3.42, 4.56, 30.64], [0.93, 3.48, 31.12], [2.52, 1.83, 30.07]], "relaxed_positions_A": [[4.3, 6.07, 7.23], [4.1, 2.76, 6.96], [2.08, 2.94, 8.84], [2.08, 5.78, 9.04], [4.51, 6.08, 11.31], [4.14, 2.79, 11.23], [2.28, 2.99, 13.29], [2.13, 5.79, 13.29], [4.58, 5.99, 15.38], [4.15, 2.79, 15.38], [2.28, 2.99, 17.47], [2.13, 5.79, 17.47], [4.58, 5.99, 19.56], [4.15, 2.79, 19.56], [2.28, 2.99, 21.65], [2.13, 5.79, 21.65], [4.49, 6.1, 23.63], [4.13, 2.79, 23.75], [2.18, 2.97, 25.97], [2.1, 5.82, 25.9], [4.3, 6.12, 27.67], [4.23, 2.81, 27.81], [4.02, 0.07, 7.23], [4.39, 8.76, 6.96], [2.36, 8.94, 8.84], [2.36, 11.78, 9.04], [4.23, 0.08, 11.31], [4.42, 8.8, 11.23], [2.56, 8.99, 13.29], [2.41, 11.8, 13.29], [4.86, 11.99, 15.38], [4.43, 8.8, 15.38], [2.56, 8.99, 17.47], [2.41, 11.8, 17.47], [4.86, 11.99, 19.56], [4.43, 8.8, 19.56], [2.56, 8.99, 21.65], [2.41, 11.8, 21.65], [4.23, 0.07, 23.64], [4.38, 8.81, 23.72], [2.3, 8.96, 26.06], [2.33, 11.83, 25.91], [4.05, 0.13, 27.71], [4.29, 8.76, 27.98], [8.62, 6.07, 7.23], [8.42, 2.76, 6.96], [6.4, 2.94, 8.84], [6.4, 5.78, 9.04], [8.83, 6.08, 11.31], [8.46, 2.79, 11.23], [6.6, 2.99, 13.29], [6.45, 5.79, 13.29], [8.9, 5.99, 15.38], [8.47, 2.79, 15.38], [6.6, 2.99, 17.47], [6.45, 5.79, 17.47], [8.9, 5.99, 19.56], [8.47, 2.79, 19.56], [6.6, 2.99, 21.65], [6.45, 5.79, 21.65], [8.81, 6.06, 23.63], [8.48, 2.81, 23.7], [6.39, 2.99, 25.99], [6.33, 5.84, 25.8], [8.6, 6.15, 27.71], [8.36, 2.83, 27.94], [8.34, 0.07, 7.23], [8.71, 8.76, 6.96], [6.68, 8.94, 8.84], [6.68, 11.78, 9.04], [8.55, 0.08, 11.31], [8.74, 8.8, 11.23], [6.88, 8.99, 13.29], [6.73, 11.8, 13.29], [9.18, 11.99, 15.38], [8.75, 8.8, 15.38], [6.88, 8.99, 17.47], [6.73, 11.8, 17.47], [9.18, 11.99, 19.56], [8.75, 8.8, 19.56], [6.88, 8.99, 21.65], [6.73, 11.8, 21.65], [8.56, 0.1, 23.64], [8.71, 8.79, 23.75], [6.74, 8.96, 25.91], [6.71, 11.81, 25.91], [8.34, 0.18, 27.76], [8.68, 8.82, 27.81], [0.14, 0.72, 49.01], [5.98, 2.3, 47.97], [3.0, 11.93, 47.98], [5.55, 11.97, 47.1], [1.21, 11.99, 47.47], [4.27, 9.71, 46.7], [7.56, 0.29, 46.69], [6.86, 10.01, 45.81], [1.66, 11.33, 45.72], [4.2, 11.7, 44.71], [5.74, 1.12, 44.71], [8.35, 1.37, 44.23], [7.27, 9.41, 44.06], [7.66, 11.12, 43.47], [5.54, 9.69, 43.47], [1.6, 11.43, 42.66], [4.44, 0.77, 42.37], [6.99, 1.1, 41.55], [3.72, 10.57, 41.57], [6.32, 10.82, 40.93], [7.38, 2.82, 40.93], [5.09, 8.54, 40.3], [8.91, 11.08, 40.3], [4.38, 0.87, 39.49], [7.79, 2.22, 39.2], [4.95, 10.56, 38.38], [6.5, 0.01, 38.4], [0.46, 0.27, 37.76], [4.78, 0.27, 37.76], [8.43, 9.99, 37.13], [6.31, 8.53, 37.13], [7.72, 2.32, 36.32], [5.75, 11.67, 36.03], [7.67, 0.01, 35.25], [4.48, 9.31, 35.22], [7.08, 9.72, 34.49], [8.13, 1.69, 34.61], [3.33, 11.34, 33.98], [6.4, 2.15, 34.04], [5.93, 11.78, 33.06], [8.33, 1.01, 32.86], [5.71, 9.42, 31.98], [7.92, 10.63, 31.88], [7.04, 3.16, 31.57], [6.19, 11.13, 31.27], [6.31, 0.78, 30.73], [4.39, 11.42, 30.92], [6.49, 10.49, 29.62], [3.39, 8.72, 49.01], [0.6, 10.3, 47.97], [5.7, 7.92, 47.98], [8.24, 7.96, 47.1], [3.9, 7.99, 47.47], [6.96, 5.71, 46.7], [2.17, 8.29, 46.69], [0.91, 6.01, 45.81], [4.35, 7.33, 45.72], [6.89, 7.7, 44.71], [8.99, 9.13, 44.71], [2.97, 9.38, 44.23], [1.32, 5.41, 44.06], [1.71, 7.11, 43.47], [8.23, 5.69, 43.47], [4.29, 7.43, 42.66], [7.7, 8.77, 42.37], [1.6, 9.11, 41.55], [6.41, 6.57, 41.57], [0.37, 6.82, 40.93], [2.0, 10.82, 40.93], [7.78, 4.54, 40.3], [2.97, 7.08, 40.3], [7.63, 8.88, 39.49], [2.4, 10.22, 39.2], [7.64, 6.55, 38.38], [1.12, 8.02, 38.4], [3.72, 8.27, 37.76], [8.04, 8.27, 37.76], [2.48, 5.99, 37.13], [0.37, 4.53, 37.13], [2.34, 10.32, 36.32], [8.44, 7.67, 36.03], [2.27, 8.02, 35.23], [7.16, 5.35, 35.16], [1.12, 5.69, 34.56], [2.76, 9.69, 34.61], [5.96, 7.35, 33.89], [1.07, 10.16, 33.97], [8.51, 7.88, 33.07], [3.11, 9.05, 32.87], [8.25, 5.52, 32.17], [1.92, 6.61, 32.14], [1.83, 11.27, 31.54], [8.87, 7.14, 31.38], [1.06, 8.72, 30.87], [7.17, 7.33, 30.7], [0.86, 6.27, 29.85], [6.09, 4.72, 49.01], [3.29, 6.3, 47.97], [8.39, 3.92, 47.98], [2.29, 3.96, 47.1], [6.6, 3.99, 47.47], [1.02, 1.7, 46.7], [4.87, 4.29, 46.69], [3.6, 2.01, 45.81], [7.04, 3.33, 45.72], [0.94, 3.7, 44.71], [3.05, 5.13, 44.71], [5.66, 5.38, 44.23], [4.01, 1.4, 44.06], [4.4, 3.11, 43.47], [2.29, 1.69, 43.47], [6.98, 3.43, 42.66], [1.75, 4.77, 42.37], [4.3, 5.11, 41.55], [0.47, 2.57, 41.57], [3.06, 2.82, 40.93], [4.69, 6.82, 40.93], [1.83, 0.54, 40.3], [5.66, 3.08, 40.3], [1.69, 4.87, 39.49], [5.09, 6.22, 39.2], [1.7, 2.55, 38.38], [3.81, 4.01, 38.4], [6.41, 4.27, 37.76], [2.09, 4.27, 37.76], [5.18, 1.99, 37.13], [3.06, 0.53, 37.13], [5.03, 6.32, 36.32], [2.49, 3.67, 36.03], [4.99, 4.03, 35.24], [1.2, 1.33, 35.21], [3.84, 1.69, 34.59], [5.42, 5.71, 34.61], [8.64, 3.34, 33.94], [3.72, 6.18, 34.05], [2.66, 3.86, 33.15], [5.63, 5.03, 32.84], [2.22, 1.51, 32.54], [4.48, 2.5, 31.9], [4.41, 7.15, 31.52], [2.71, 3.03, 31.45], [3.45, 4.54, 30.69], [0.95, 3.5, 31.16], [2.5, 1.8, 30.11]], "largest_force_eV_per_A": 0.079}, "notes_on_the_results": {"warnings": ["The comparison with measurements had no search of the whole zone, and took every spin–orbit shift from r²SCAN, so it doesn't test how the edges of GeTe are found here."]}, "run_times": ["structure search with the learned potential PET-MAD and D3 (232 atoms): 579 s on 16 vCPUs (AMD EPYC).", "r²SCAN+rVV10 potentials and edges of a bulk crystal in our DFT code, 2 runs (2 to 8 atoms): 5 to 11 s each on 16 vCPUs (AMD EPYC).", "HSE06 band edges of a bulk crystal in our DFT code, 2 runs (2 to 8 atoms): 7 to 11 s each on 16 vCPUs (AMD EPYC).", "r²SCAN+rVV10 relaxation of a slab in our DFT code, 3 runs (88 to 232 atoms): 127 to 1,078 s each on 16 vCPUs (AMD EPYC, Intel Xeon).", "r²SCAN+rVV10 single point of a slab in our DFT code (232 atoms): 414 s on 60 vCPUs (Intel Xeon).", "r²SCAN+rVV10 single point of a slab in our DFT code, 2 runs (88 to 144 atoms): 70 to 250 s each on 16 vCPUs (AMD EPYC, Intel Xeon).", "HSE06 band edges of GeTe, at listed points and over the zone, in our DFT code (2 atoms): 11 s on 16 vCPUs (AMD EPYC).", "HSE06 band edges of GeTe over the zone, without and with spin–orbit coupling, each started from r²SCAN, in our DFT code (2 atoms): 110 s on 16 vCPUs (Intel Xeon).", "HSE06 band edges of BaTiF₆, at listed points and over the zone, in our DFT code (8 atoms): 14 s on 16 vCPUs (AMD EPYC)."]}